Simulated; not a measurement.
{"formula": "Cs6MnTe4", "space_group": "P6_3mc", "property": "Bader charges", "method": {"name": "r²SCAN+rVV10, with Bader's analysis of the density", "program": "our DFT code", "known_error": "In our tests on over 100 crystals, our DFT code's and VASP's mean charges of an element differed by 0.01 e in the median, and by about 0.3 e at most, in perchlorates, where our DFT code's match a calculation with all the electrons."}, "notes": ["A Bader charge is not an oxidation state: in a salt it's usually smaller, and in an alloy it also counts how the atoms share the space.", "Our own script averages the atoms' charges, and gives any maximum of the density on a bond between two like atoms of a non-metal or metalloid to those atoms.", "The values leave out spin–orbit coupling.", "The remaining notes are on the crystal's structure and ground state.", "Without a U, the gap in r²SCAN+rVV10 of a compound with moments on an open d shell can be several times too narrow.", "r²SCAN+rVV10 can choose the wrong magnetic order, or give one to a crystal that really has none."], "caution": "The crystal's structure or ground state is in some doubt; see the notes after the results.", "structure": {"cell": {"a": 11.719, "c": 8.965}, "sites": [["Cs", "6c", 0.1478, 0.8522, 0], ["Cs", "6c", 0.4748, 0.5252, 0.3077], ["Mn", "2b", "1/3", "2/3", 0.6928], ["Te", "2b", "1/3", "2/3", 0.0049], ["Te", "6c", 0.2014, 0.7986, 0.5987]], "relaxed_in": "r²SCAN+rVV10", "starting_structure": "a guess, made by putting other elements into another crystal's structure, and relaxing or resizing it with learned potentials"}, "values": {"mean_charges_e": {"Cs": 0.74, "Mn": 0.93, "Te": -1.34}, "mean_basin_volumes_Å3": {"Cs": 41.7, "Mn": 17.5, "Te": 58.5}}, "ground_state": {"method": "r²SCAN+rVV10", "program": "our DFT code", "energy_above_hull_meV_per_atom": 0, "magnetic_order": "ferromagnetic", "kind_of_order_is_decided_in_this_method": false}, "notes_on_the_results": {"notes": ["The basins leave out 6% of the cell, where the density is under 0.001 electrons per bohr³.", "The remaining notes are on the crystal's structure and ground state.", "The magnetic order is undecided, since the lowest states are too close to rank with confidence. The spins lie 8.1 Å or more apart and hardly couple, so they would be paramagnetic at all but the lowest temperatures.", "The gap depends on the order: in r²SCAN+rVV10 and on the same k-points, another state, with opposed spins and no net moment, has a gap that is 0.12 eV wider."]}, "run_times": {"this_property": ["Our DFT code, r²SCAN+rVV10 single point with Bader charges (22 atoms, 72 k-points, spin-polarised): 3.1 min on 16 vCPUs (Intel Xeon)."]}}